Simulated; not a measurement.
{"material": "R3m InSe(0001) on Cmcm La₃TaO₇(110)", "family": "junctions of semiconductors and insulators", "design": {"substrate": "La3TaO7", "film": "InSe R3m", "fit": 1}, "method": "One abrupt interface between two stoichiometric slabs in vacuum, at 0 K, with the film strained to the substrate. Indices are on the axes of each space group's standard setting. Each crystal was relaxed beforehand in r²SCAN+rVV10 in VASP. The learned potential PET-MAD ranked its faces and endings, and with D3 chose the arrangement, and but for magnetic metals and some other magnets set the film's thinning and inner displacements and each slab's far face, which DFT holds as they are. r²SCAN+rVV10 in our DFT code (PAW, 480 eV, dipole correction) relaxed up to 6 Å on each side of the interface, and the same atoms of each slab alone, for up to three pairs of endings. The values are those of the pair with the highest work of separation less the cost of its two cuts, which is the potential's less what the bare slabs gain in DFT. Band edges are those of the unstrained bulk crystals in HSE06, plus any spin–orbit shift from r²SCAN in VASP, lined up by the atoms' potentials in each slab's middle, and followed to the interface along any field there.", "check_against_measurements": {"summary": "The valence offsets were compared with published measurements on 103 pairs, whatever face was measured, and the conduction offsets on 40, many of them derived from measured gaps. They were 0.91 and 0.93 eV off (root mean square). Half of the valence offsets were within 0.38 eV, but 19 missed by over 1 eV, and the worst by 3.9 eV. Sorted afterwards, those with a face that is said to be made neutral by a partly filled plane, or with a warning of a field, did no better than predicting no change, and those with a gap of over 6 eV were about 1.2 eV off. The work and the dipole are unchecked. About a fifth of the library was added after this comparison: most of its magnets, ordered alloys and semimetals, every crystal of over 24 atoms, and those with Pr, Nd or a noble gas.", "properties": {"valence offset": {"bar": "missed, with a mean error in a change of 0.92 eV, against a bar of 0.35 and 1.76 for predicting no change", "least_change_taken_as_resolved": "0.95 eV"}, "conduction offset": {"bar": "missed, with a mean error in a change of 0.70 eV, against a bar of 0.35 and 1.42 for predicting no change", "least_change_taken_as_resolved": "0.95 eV"}}}, "known_limit": "Our DFT code often warns that a k-mesh, which is shifted off Γ, lacks the crystal's symmetry. For 107 bulk crystals with that warning, the HSE06 gaps were within 0.1 eV of VASP's. Its effect on the slabs is untested.", "warnings": ["Nothing tests how far the two crystals would react in time, or whether this interface could be grown. Other faces, endings or oxygen contents can give very different values."], "caution": "Some of these results are doubtful; see the notes after them.", "substrate": {"formula": "La3TaO7", "space_group": "Cmcm", "lattice_lengths_A": [11.17, 7.529, 7.749], "face": "(110)", "cells_in_the_ending": 1, "outer_planes_before_relaxing": "O, La at 0.7 Å, La at 1.1 Å, O₃ at 1.8 Å (the cut goes through a plane of La₂, and leaves it partly filled, with La)", "on_the_relaxed_bare_face": "each element's outermost atom lies at a depth of 0.0 Å for O, 1.0 Å for La and 3.9 Å for Ta", "hse06_gap_eV": 4.93, "r2scan_rvv10_gap_without_spin_orbit_coupling_eV": 3.94, "spin_orbit_coupling_included": true, "bare_ionisation_energy_eV": 5.67, "bare_electron_affinity_eV": 0.74}, "film": {"formula": "InSe", "space_group": "R3m", "lattice_lengths_A": [4.022, 4.022, 25.297], "face": "(0001)", "cells_in_the_ending": 1, "outer_planes_before_relaxing": "Se, In at 1.3 Å", "on_the_relaxed_bare_face": "each element's outermost atom lies at a depth of 0.0 Å for Se and 1.3 Å for In", "note": "The lattice lengths are the unstrained crystal's, and the bare levels the strained film's.", "hse06_gap_eV": 1.12, "r2scan_rvv10_gap_without_spin_orbit_coupling_eV": 0.8, "spin_orbit_coupling_included": true, "bare_ionisation_energy_eV": 5.62, "bare_electron_affinity_eV": 4.5}, "fit": "4 cells of InSe(0001) on 1 of La₃TaO₇(110), with [10-10] along [1-10], in 52.2 Å² and 114 atoms; the film is strained by −3.3% and −3.7% in the plane and +2.2% along its normal", "values": {"valence_offset_eV": 0.31, "conduction_offset_eV": -3.49, "work_of_separation_J_per_m2": 0.29, "shortest_distance_across_A": 2.97, "interface_dipole_eV": 0.26, "alignment": "straddling (type I), with the lower conduction edge in InSe and the higher valence edge in InSe"}, "standard_errors": {"work_of_separation_J_per_m2": 0.04, "valence_offset_eV": 0.31, "conduction_offset_eV": 0.31, "interface_dipole_eV": 0.18, "shortest_distance_across_A": 0.16}, "definitions": {"valence_offset_eV": "The film's valence edge less the substrate's.", "conduction_offset_eV": "The film's conduction edge less the substrate's.", "work_of_separation_J_per_m2": "The energy to part the interface into two relaxed slabs, with the film still strained.", "shortest_distance_across_A": "The shortest distance between an atom of the substrate and one of the film.", "interface_dipole_eV": "How far joining raises the film's levels against the substrate's, from where a common vacuum level puts them.", "standard_errors": "Rough allowances for tied endings, a field in a slab, charge in r²SCAN's bands or a semimetal's gap on the k-mesh. They aren't statistical, and leave out the method's own error."}, "search": ["the learned potential PET-MAD, with D3's dispersion, relaxed 48 placings of 3 pairs of endings, and has a work of separation of 0.54 J/m² for this one", "La₃TaO₇ ends, before relaxing and in one cell of its face, in O, La at 0.7 Å, La at 1.1 Å, O₃ at 1.8 Å (the cut goes through a plane of La₂, and leaves it partly filled, with La)", "InSe ends, before relaxing and in one cell of its face, in Se, In at 1.3 Å"], "other_endings": ["in the same DFT with La₃TaO₇ ending in La, LaO at 0.6 Å, O₃ at 1.1 Å, LaO₃ at 2.8 Å (the cut goes through a plane of La₂, and leaves it partly filled, with La), which ranks 0.01 J/m² behind: valence offset −0.31 eV, conduction offset −4.11 eV, dipole +0.61 eV and work of separation 0.38 J/m², with a bare ionisation energy of 4.70 eV for La₃TaO₇ and Se–La nearest across (its joined cell's furthest atom, of O, moved 0.56 Å)", "in the same DFT with La₃TaO₇ ending in O, La at 0.5 Å, La at 1.0 Å, O at 1.6 Å (the cut goes through a plane of O₃, and leaves it partly filled, with O), which ranks 0.16 J/m² behind: valence offset +0.13 eV, conduction offset −3.67 eV, dipole +0.43 eV and work of separation 0.27 J/m², with a bare ionisation energy of 5.32 eV for La₃TaO₇ and Se–O nearest across (its joined cell's furthest atom, of O, moved 0.66 Å; less sure, for a field in a slab)", "another pair of endings ties with the first, in this ranking or in the potential's alone, so its values could have come first"], "bonding": "shortest distance across 2.97 Å (Se–O, the film's atom first); contacts within 1.17 times their covalent radii and 0.7 Å of both atoms' shortest: Se–La 5.7 per nm² at 3.57–3.80 Å", "structure": {"cell_A": [[6.735, 0.0, 0.0], [0.0, 7.749, 0.0], [0.0, 0.0, 60.48]], "symbols": "O La La O O O O O O La Ta Ta La O O O O O O O La La La La O O O O O O O La Ta Ta La O O O O O O O La La La La O O O O O O O La Ta Ta La O O O O O O La La O Se In In Se Se In In Se Se In In Se Se In In Se Se In In Se Se In In Se Se In In Se Se In In Se Se In In Se Se In In Se Se In In Se Se In In Se", "substrate_atoms": 66, "positions_from_the_learned_potential_A": [[2.3, 1.43, 7.85], [1.18, 0.0, 8.86], [4.01, 2.03, 9.11], [6.22, 1.35, 9.49], [3.65, 4.16, 10.0], [3.35, 7.59, 9.89], [2.6, 1.98, 11.32], [1.02, 4.25, 11.52], [1.03, 7.42, 11.35], [5.81, 5.77, 11.54], [2.97, 0.01, 11.8], [2.92, 3.9, 11.75], [6.65, 1.97, 11.81], [4.93, 3.63, 12.26], [4.89, 0.26, 12.19], [3.24, 5.85, 12.19], [2.67, 3.63, 13.72], [2.58, 0.29, 13.7], [6.13, 5.84, 13.75], [6.36, 1.94, 14.16], [1.69, 5.81, 14.36], [5.05, 0.0, 14.81], [5.05, 3.87, 14.81], [1.68, 1.94, 15.27], [3.74, 5.81, 15.46], [3.96, 1.94, 15.78], [0.8, 4.14, 16.0], [0.8, 7.48, 16.0], [0.15, 1.94, 17.53], [5.22, 4.14, 17.55], [5.22, 7.48, 17.55], [3.37, 5.81, 17.77], [0.42, 0.0, 17.94], [0.42, 3.87, 17.94], [4.22, 1.94, 18.1], [2.36, 3.61, 18.32], [2.36, 0.27, 18.32], [0.7, 5.81, 18.34], [0.05, 3.61, 19.87], [0.05, 0.27, 19.87], [3.62, 5.81, 20.09], [3.84, 1.94, 20.41], [5.9, 5.81, 20.6], [2.53, 0.0, 21.06], [2.53, 3.87, 21.06], [5.89, 1.94, 21.51], [1.17, 5.77, 21.75], [1.45, 1.96, 22.09], [4.99, 4.15, 22.14], [4.91, 7.51, 22.11], [4.34, 1.96, 23.66], [2.7, 4.09, 23.63], [2.64, 7.51, 23.51], [0.95, 5.82, 24.09], [4.65, 0.01, 24.08], [4.61, 3.88, 24.08], [1.8, 1.87, 24.32], [6.55, 3.53, 24.46], [6.54, 0.36, 24.34], [4.96, 5.85, 24.48], [4.28, 3.74, 25.97], [3.81, 0.26, 25.78], [1.49, 5.1, 26.25], [3.59, 5.95, 26.84], [6.49, 3.83, 27.0], [5.56, 5.55, 27.68], [5.42, 1.67, 52.63], [6.55, 7.48, 51.29], [6.56, 7.48, 48.51], [2.06, 3.61, 47.16], [6.55, 7.48, 44.01], [0.94, 1.67, 42.66], [0.94, 1.67, 39.88], [6.55, 7.48, 38.54], [0.94, 1.67, 35.39], [2.06, 7.48, 34.06], [5.44, 5.54, 31.25], [0.93, 1.69, 29.87], [5.42, 5.54, 52.63], [6.55, 3.6, 51.29], [6.56, 3.61, 48.51], [2.06, 7.48, 47.16], [6.55, 3.6, 44.01], [0.94, 5.54, 42.66], [0.94, 5.54, 39.88], [6.55, 3.61, 38.54], [0.94, 5.54, 35.39], [2.07, 3.6, 34.06], [5.45, 1.67, 31.29], [0.99, 5.54, 29.93], [2.05, 3.6, 52.63], [3.18, 1.67, 51.29], [3.19, 1.67, 48.51], [5.43, 5.55, 47.16], [3.19, 1.67, 44.01], [4.31, 3.6, 42.66], [4.31, 3.61, 39.88], [3.19, 1.67, 38.54], [4.31, 3.6, 35.39], [5.44, 1.66, 34.06], [2.07, 7.5, 31.28], [4.3, 3.58, 29.92], [2.05, 7.48, 52.63], [3.18, 5.54, 51.29], [3.19, 5.54, 48.51], [5.43, 1.67, 47.16], [3.19, 5.54, 44.01], [4.31, 7.48, 42.66], [4.31, 7.48, 39.88], [3.19, 5.55, 38.54], [4.31, 7.48, 35.39], [5.44, 5.54, 34.04], [2.06, 3.59, 31.3], [4.3, 7.5, 29.92]], "relaxed_positions_A": [[2.3, 1.43, 7.85], [1.18, 0.0, 8.86], [4.01, 2.03, 9.11], [6.22, 1.35, 9.49], [3.65, 4.16, 10.0], [3.35, 7.59, 9.89], [2.6, 1.98, 11.32], [1.02, 4.25, 11.52], [1.03, 7.42, 11.35], [5.81, 5.77, 11.54], [2.97, 0.01, 11.8], [2.92, 3.9, 11.75], [6.65, 1.97, 11.81], [4.93, 3.63, 12.26], [4.89, 0.26, 12.19], [3.24, 5.85, 12.19], [2.67, 3.63, 13.72], [2.58, 0.29, 13.7], [6.13, 5.84, 13.75], [6.36, 1.94, 14.16], [1.69, 5.81, 14.36], [5.05, 0.0, 14.81], [5.05, 3.87, 14.81], [1.68, 1.94, 15.27], [3.74, 5.81, 15.46], [3.96, 1.94, 15.78], [0.8, 4.14, 16.0], [0.8, 7.48, 16.0], [0.15, 1.94, 17.53], [5.22, 4.14, 17.55], [5.22, 7.48, 17.55], [3.37, 5.81, 17.77], [0.42, 0.0, 17.94], [0.42, 3.87, 17.94], [4.22, 1.94, 18.1], [2.36, 3.61, 18.32], [2.36, 0.27, 18.32], [0.7, 5.81, 18.34], [0.05, 3.61, 19.87], [0.05, 0.27, 19.87], [3.62, 5.81, 20.09], [3.84, 1.94, 20.41], [5.9, 5.81, 20.6], [2.53, 0.0, 21.06], [2.53, 3.87, 21.06], [5.89, 1.94, 21.51], [1.17, 5.76, 21.78], [1.45, 1.97, 22.13], [5.02, 4.17, 22.21], [4.92, 7.51, 22.16], [4.35, 1.97, 23.7], [2.71, 4.11, 23.73], [2.65, 7.49, 23.55], [0.92, 5.82, 24.08], [4.65, 0.01, 24.11], [4.61, 3.88, 24.1], [1.79, 1.85, 24.34], [6.56, 3.54, 24.57], [6.55, 0.36, 24.39], [4.97, 5.85, 24.56], [4.28, 3.75, 26.04], [3.79, 0.28, 25.82], [1.4, 5.21, 26.38], [3.57, 5.93, 26.79], [6.45, 3.85, 27.02], [5.41, 5.44, 27.99], [5.38, 1.66, 52.65], [6.51, 7.47, 51.3], [6.52, 7.48, 48.52], [2.02, 3.6, 47.18], [6.52, 7.47, 44.03], [0.91, 1.66, 42.68], [0.9, 1.67, 39.9], [6.52, 7.48, 38.56], [0.9, 1.66, 35.4], [2.03, 7.48, 34.07], [5.39, 5.53, 31.14], [0.86, 1.68, 29.94], [5.38, 5.54, 52.65], [6.51, 3.6, 51.3], [6.52, 3.6, 48.52], [2.02, 7.48, 47.18], [6.52, 3.6, 44.03], [0.91, 5.54, 42.68], [0.9, 5.54, 39.9], [6.52, 3.6, 38.56], [0.9, 5.54, 35.4], [2.03, 3.6, 34.08], [5.36, 1.66, 31.33], [0.97, 5.55, 29.95], [2.01, 3.6, 52.65], [3.14, 1.66, 51.3], [3.15, 1.67, 48.52], [5.39, 5.54, 47.18], [3.15, 1.66, 44.03], [4.27, 3.6, 42.68], [4.27, 3.6, 39.9], [3.15, 1.67, 38.56], [4.27, 3.6, 35.4], [5.4, 1.66, 34.08], [2.05, 7.5, 31.31], [4.23, 3.54, 29.94], [2.01, 7.47, 52.65], [3.14, 5.54, 51.3], [3.15, 5.54, 48.52], [5.39, 1.67, 47.18], [3.15, 5.54, 44.03], [4.27, 7.47, 42.68], [4.27, 7.48, 39.9], [3.15, 5.54, 38.56], [4.27, 7.47, 35.4], [5.4, 5.54, 33.99], [2.02, 3.6, 31.33], [4.25, 7.52, 29.92]], "largest_force_eV_per_A": 0.03}, "notes_on_the_results": {"warnings": ["La₃TaO₇'s bare levels, and so the dipole, are those of its partly filled plane, and may be far from a real surface's. So may the line-up, where the crystals hardly bond."]}, "run_times": ["structure search with the learned potential PET-MAD and D3 (114 atoms): 199 s on 16 vCPUs (Intel Xeon).", "r²SCAN+rVV10 potentials and edges of a bulk crystal in our DFT code, 2 runs (4 to 22 atoms): 7 to 8 s each on 16 vCPUs (AMD EPYC, Intel Xeon).", "HSE06 band edges of a bulk crystal in our DFT code (22 atoms): 7 s on 60 vCPUs (AMD EPYC).", "HSE06 band edges of a bulk crystal in our DFT code (4 atoms): 13 s on 16 vCPUs (AMD EPYC).", "r²SCAN+rVV10 relaxation of a slab in our DFT code, 7 runs (48 to 114 atoms): 34 to 2,214 s each on 16 vCPUs (AMD EPYC, Intel Xeon).", "r²SCAN+rVV10 single point of a slab in our DFT code, 7 runs (48 to 114 atoms): 46 to 652 s each on 16 vCPUs (AMD EPYC, Intel Xeon)."]}